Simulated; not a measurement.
{"formula": "Fr4Ca3Br10", "space_group": "I4/mmm", "property": "orbital make-up of the electronic states", "method": {"name": "r²SCAN+rVV10, with Löwdin's projections of the states", "program": "our DFT code", "known_error": "In our tests on 61 crystals, our DFT code and VASP agreed within 0.05 eV on a centre and 1 point on a share nine times in ten, but another choice of orbitals often changes a share by 10 to 60% of itself, and typically moves a centre by 0.1 eV, or by 0.3 for an early metal's d and 0.7 for a metal's p."}, "notes": ["Our DFT code projects the states on free atoms' orbitals, made orthogonal by Löwdin's method, and our own script averages over energy, so counts and shares are approximate.", "A shell's centre is the mean energy of the middle 80% of its filled states, over all its element's atoms, and its marks are the means around their 10% and 90% points. Its count includes its share of the bonds, so a formally empty shell has one too.", "Energies are from the valence-band top, and states are counted down to −17 eV. A shell may have gaps between its marks, so its centre is a mean and needn't be a level. Weight in a distant band can pull a mark far out, and the centre too.", "The shares of the highest filled and the lowest empty state are means over any states that are degenerate with them. Those within 0.3 eV can differ, since a flatter band nearby can outweigh that state.", "The empty d shell of Ca is projected on for the shares, and not for the counts.", "The d shell of Ca is wide enough to take in part of the neighbours' states, so its weight in the filled states can be too high.", "These states are calculated without spin–orbit coupling, which would split Br 4p.", "The remaining notes are on the crystal's structure and ground state.", "Nearly all the compounds of Fr from which the hull is built are copies of like elements' compounds, so a missing competing phase is likelier than usual.", "The gap of a halide in r²SCAN+rVV10 is typically 25 to 35% too narrow, by our tests."], "caution": "Some of these results are doubtful; see the notes after them.", "structure": {"cell": {"a": 5.663, "c": 40.749}, "sites": [["Fr", "4e", 0, 0, 0.2993], ["Fr", "4e", 0, 0, 0.4317], ["Ca", "2a", 0, 0, 0], ["Ca", "4e", 0, 0, 0.1403], ["Br", "4c", 0, 0.5, 0], ["Br", "4e", 0, 0, 0.0698], ["Br", "4e", 0, 0, 0.21], ["Br", "8g", 0, 0.5, 0.1373]], "relaxed_in": "r²SCAN+rVV10", "starting_structure": "a guess, made by putting other elements into another crystal's structure, with its cell estimated from like compounds, by learned potentials and a fit to DFT's volumes"}, "values": {"filled_shells": {"Br 4p": {"electrons_per_atom": 5.8, "centre_eV": -0.96, "lower_mark_eV": -1.9, "upper_mark_eV": -0.3}}, "shares_within_0.3_eV_of_the_valence_band_top_percent": {"Br 4p": 98, "the rest": 1}, "shares_within_0.3_eV_of_the_conduction_band_bottom_percent": {"Br 4p": 3, "Ca 3d": 1, "the rest": 97}, "shares_of_the_highest_filled_state_percent": {"Br 4p": 100}, "shares_of_the_lowest_empty_state_percent": {"Br 4p": 1, "the rest": 99}}, "ground_state": {"method": "r²SCAN+rVV10", "program": "our DFT code", "energy_above_hull_meV_per_atom": 2, "magnetic_order": "none"}, "notes_on_the_results": {"notes": ["The rest of the states lies in shells that aren't named, such as most elements' outer s, or in no orbital, as between the atoms. At the conduction-band bottom it is so large that the named shells are a poor description. Most metals' empty p shells aren't projected on, so their neighbours' counts and shares take in part of that weight."]}, "run_times": {"this_property": ["Our DFT code, r²SCAN+rVV10 single point with density of states, 2 runs (17 atoms, 5×5×5 k-mesh, 10×10×10 k-mesh for the density of states): 87 to 93 s each on 16 vCPUs (Intel Xeon).", "Of these, the runs added for the analysis of the shells (methods run: r²SCAN+rVV10) used 23 vCPU-minutes.", "Of these, the runs added for the analysis of the band edges (methods run: r²SCAN+rVV10) used 25 vCPU-minutes.", "A calculation may also rest on runs that weren't added for it."]}}